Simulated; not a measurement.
{"film": "amorphous InGaZnO₄ of low density (4.75 g/cm³)", "defect": "one F in place of an O", "series": "F atoms in place of O in amorphous InGaZnO₄ of low density (4.75 g/cm³), from site to site", "method": "Plane-wave PAW DFT in our DFT code, at the one k-point (¼, ¼, ¼) and at the film's own fixed lattice. r²SCAN found the structures, with the middle of a smooth cutoff at 330 eV in the searches and then at 540 eV. HSE06, DD-PBE0 and HISS are single points at those structures, at 510 eV. DD-PBE0 has 1/ε∞ = 0.337 of exact exchange, by the film's calculated ε∞, and HISS is a double range-separated hybrid. An even number of electrons was relaxed without spin, and then tested for a lower magnetic state in r²SCAN, but not in the hybrids. \"HSE06, relaxed\" is no single point, but has each structure converged again in HSE06. At each charge DFT relaxed starting structures about the site. Where a first round of those gave a form of the wanted sort, with an even number of electrons, a learned potential proposed more. The lowest form of that sort was taken, which needn't be the lowest in the cell. Where hops were searched, it then settled, step by step, into any lower minimum that it reaches with its charge kept, either over less than 0.2 eV or, if that minimum is no hop away, by a way no higher than its lowest hop. The film wasn't annealed about it. At +1 it's the ion F⁻ at the chosen O's site, or within 2.5 Å of it. At −1, r²SCAN searched for a form that traps two further electrons on metals, of which one lies within 4.2 Å of that site or of the ion. Where there is none, or the level (+1/−1) lies over the conduction edge, it's a shallow donor as far as this search shows, and any such trap is at most metastable. Its starts had the ion at or beside its site, so that form and level are for an ion that has had no time to diffuse away. Parting into a neutral vacancy and a distant ion is often lower, and is estimated apart, where both were calculated. That adds the vacancy's formation energy to that of the added ion that is its cell's lowest in r²SCAN, with no interaction or barrier. Charge 0 wasn't searched, since all three traps of one electron that we tested gave it to the band in a larger cell. A hop moves the defect by over 1.5 Å, or changes which anions are bonded to each other. It keeps its charge all the way, and in r²SCAN has a barrier back of at least 0.15 eV. Ways on which the charge leaves for a band weren't aimed at, and don't count. A move of under 2.5 Å counts only if the ion both loses a metal and gains one. Changing places with an O was hardly searched. A hop may only cross the void that it's in, and leaving that can take several times as much, so the lowest doesn't show how mobile it is. Its hops were aimed at places between the film's atoms. Most leave its own site vacant, though an O may move in. Those by way of a second vacancy, which may be far lower, weren't searched. A hop's barrier is r²SCAN's highest saddle over the start, with no zero-point energy or correction for images. Where it has several, those within 0.1 eV of that one were tested too, and some lower ones, as where its prefactor is large. Its rate adds the waiting time over any of them that lengthens the wait by a quarter or more in some method. An untested one may still be the slowest. A rate is along that one way, and counts no time in any minimum but the start. A hop's end may fall further. A single hop may be undone, so these aren't the activation energies of diffusion. Climbing-image nudged elastic bands (NEBs) ran towards the likeliest neighbouring minima. A saddle was sought at each hump, and any that converged was relaxed down both sides, until saddles, or NEBs with no hump, joined the two ends, or a few rounds had run. The lowest hops found are given, with each sort of end in turn. Rates are from harmonic transition-state theory with quantum modes and no thermal expansion, times Skodje and Truhlar's tunnelling factor for a parabolic barrier. A prefactor is one saddle's rate divided by exp(−barrier/kT), so it includes the zero-point energy, which the barrier leaves out. Every method's rate has r²SCAN's prefactor, in which any other mode within 15 cm⁻¹ of zero counts as 15. The modes are the whole cell's, at the lower cutoff. Structures and charges are r²SCAN's. A way that was still unjoined after a few rounds of NEBs was dropped, unless those put it under every joined hop, in which case more were run. In, Ga and Zn count as bonded to O, F or N within 2.65, 2.35 and 2.5 Å, and to Cl within 0.35 more. Two anions are bonded within 2.1 Å, or 2.3 with Cl. A metal's count of O leaves out an added O₂. Its bond to O is broken or made if it passes that length by 0.15 Å on both sides.", "film's_making": "The film is modelled by 8 cubic, periodic and stoichiometric cells of 168 atoms, with no surface and no hydrogen of their own. A learned potential cooled each from a melt, at 10 K/ps from 1,900 to 700 K, in a swollen box that it then released, which left it less dense, with wider voids. r²SCAN relaxed the cells to zero pressure, though a cube keeps a shear stress of about 1 GPa, and aged them: it put a vacancy (neutral, and +2) or a proton at each O, or a hydride beside each metal atom, relaxed, undid that and relaxed again, and kept any form that was over 0.04 eV lower with no O–O or metal–metal bond. A wider search can still find lower ones. A sputtered or ALD film isn't made so, and its structure may differ.", "known_errors": "At 14 sites of seven such defects in two compositions, r²SCAN's search was repeated with about twice the starts and paths. Two, of F and Cl in an O's place, found lower starts and hadn't ended. Of the others' 14 lowest barriers, eight stayed within 0.05 eV, and six fell, by 3 to 23%, so a lower hop is often missed. Converged again in cells four times as large, in r²SCAN at the lower cutoff, 13 barriers moved by 0.06 eV (root mean square; 4% of their mean), and one of them by about 20%. Another, which moves 26 atoms, didn't converge there. At the same structures, 94 r²SCAN barriers, none of them O₂'s, differed in VASP by 0.05 eV (root mean square; 4% of their mean), and the oxide ion's by 9%. Against the RPA at the same structures, 131 barriers of F, Cl, N₂ and the oxide ion differed by 8% in r²SCAN, 4% in HSE06, 5% in DD-PBE0 and 14% in HISS (root mean squares, over their mean of 1.3 eV). These defects' prefactors weren't tested, and nor was the harmonic approximation.", "lab_check": "We know of no measured barrier or rate that is surely this defect's, so these values are unchecked.", "cell": {"atoms": "In24 Ga24 Zn24 O96", "side_Å": 13.92, "film's_density_g/cm³": 4.75}, "site": "cell 1, site 149 (In2Zn), an O that was chosen at random, apart from its cell's others, though its defect then led to a lower form of the cell", "charges": [{"charge": "+1", "start": {"it_is": "a fluoride ion", "its_anions": [{"atom": "F", "its_metals_(and_how_many_O_each_has)": "In at 2.09 Å (4 O), In at 2.18 Å (5 O)", "Bader_charge_e": -0.76}]}, "search": "18 relaxations at neighbouring places, 4 NEBs and 5 saddles, some of which may be the same", "hops": [{"hop": "F moves to another place", "its_move_Å": 3.52, "its_metals": {"kept": "none", "lost": "In2", "gained": "Zn2"}, "from_its_site_at_the_start_and_the_end_Å": [0.5, 3.5], "an_O_ends_within_1_Å_of_where_it_was": false, "saddles_on_the_way": 1, "film's_change": {"furthest_move": "F by 3.52 Å", "move_over_0.5_Å": "1 F and 1 O"}, "saddle": {"its_unstable_mode_moves_most": "F", "its_anions": [{"atom": "F", "its_metals_(and_how_many_O_each_has)": "Zn at 1.85 Å (3 O)", "Bader_charge_e": -0.79}], "atoms_within_3.5_Å_of_the_moving_F_xyz": "F 0.00 0.00 0.00; Zn 0.52 0.50 -1.70; O -0.61 2.09 -1.87; Zn -0.59 2.82 -0.21; O 0.22 -0.83 -3.12; O 2.11 1.58 -2.18", "imaginary_wavenumber_cm⁻¹": 103}, "end": {"it_is": "a fluoride ion", "its_anions": [{"atom": "F", "its_metals_(and_how_many_O_each_has)": "Zn at 1.96 Å (3 O), Zn at 2.02 Å (2 O)", "Bader_charge_e": -0.77}]}, "end_over_the_start_eV": {"r²SCAN": 1.61, "HSE06": 1.52, "DD-PBE0": 1.57, "HISS": 1.66}, "barrier_eV": {"r²SCAN": 1.85, "HSE06": 1.75, "DD-PBE0": 1.82, "HISS": 1.91, "HSE06, relaxed": 1.73}, "barrier's_range_across_methods": {"eV": 0.18, "percent_of_their_mean": 10}, "zero-point_change_eV": -0.02, "rates": {"100 °C": {"prefactor_THz": 120.0, "log10_of_the_rate_per_second": {"r²SCAN": -10.9, "HSE06": -9.6, "DD-PBE0": -10.5, "HISS": -11.7, "HSE06, relaxed": -9.3}, "range_in_decades": 2.4}, "250 °C": {"prefactor_THz": 110.0, "log10_of_the_rate_per_second": {"r²SCAN": -3.8, "HSE06": -2.8, "DD-PBE0": -3.4, "HISS": -4.3, "HSE06, relaxed": -2.6}, "range_in_decades": 1.7}, "400 °C": {"prefactor_THz": 110.0, "log10_of_the_rate_per_second": {"r²SCAN": 0.2, "HSE06": 0.9, "DD-PBE0": 0.4, "HISS": -0.2, "HSE06, relaxed": 1.1}, "range_in_decades": 1.3}}, "notes": ["At the end, relaxing in HSE06 led to another structure, with a move of 0.7 Å, so that has no value."]}], "barriers_of_the_other_hops_that_were_found,_in_r²SCAN_at_the_lower_cutoff_eV": [1.92, 1.93]}], "note_on_the_runs": "A run of rough relaxations has up to four, with the time of all and the steps of the longest.", "run_times": ["rough r²SCAN relaxations of a search, in our DFT code, 30 runs (168 atoms): 382 to 4,817 s each on 4 vCPUs (AMD EPYC, AMD EPYC 9755, Intel Xeon).", "rough r²SCAN bands, with their saddles and descents, in our DFT code, 34 runs (168 atoms): 361 to 13,462 s each on 4 vCPUs (AMD EPYC, AMD EPYC 9755, Intel Xeon).", "r²SCAN saddle search and single point, in our DFT code (168 atoms): 280 s on 8 vCPUs (AMD EPYC).", "single points in HSE06, DD-PBE0, HISS, with the search for lower states, in our DFT code, 2 runs (168 atoms): 48 to 59 s each on one H100.", "HSE06 saddle search and single point, in our DFT code (168 atoms): 43 s on one H100.", "r²SCAN relaxation and single point, in our DFT code (168 atoms): 229 s on 8 vCPUs (AMD EPYC).", "HSE06 relaxation and single point, in our DFT code (168 atoms): 32 s on one H100.", "the whole cell's rough r²SCAN force constants, by finite differences, in our DFT code, 2 runs (168 atoms): 262 to 286 s each on one H100."]}